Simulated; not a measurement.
{"formula": "Sr3Sc2TeO9", "space_group": "P-3m1", "property": "Bader charges", "method": {"name": "r²SCAN, with Bader's analysis of the density", "program": "our DFT code", "known_error": "In our tests on over 100 crystals, our DFT code's and VASP's mean charges of an element differed by 0.01 e in the median, and by about 0.3 e at most, in perchlorates, where our DFT code's match a calculation with all the electrons."}, "notes": ["A Bader charge is not an oxidation state: in a salt it's usually smaller, and in an alloy it also counts how the atoms share the space.", "Our own script averages the atoms' charges, and gives any maximum of the density on a bond between two like atoms of a non-metal or metalloid to those atoms.", "The values leave out spin–orbit coupling.", "The remaining notes are on the crystal's structure and ground state.", "The gap in r²SCAN is typically 20 to 30% too narrow, by our tests."], "values": {"mean_charges_e": {"Sr": 1.64, "Sc": 2.07, "Te": 3.48, "O": -1.39}, "mean_basin_volumes_Å3": {"Sr": 16.7, "Sc": 8.0, "Te": 8.0, "O": 13.8}}, "structure": {"cell": {"a": 5.71, "c": 7.01}, "sites": [["Sr", "1a", 0, 0, 0], ["Sr", "2d", "1/3", "2/3", 0.3109], ["Sc", "2d", "1/3", "2/3", 0.8385], ["Te", "1b", 0, 0, 0.5], ["O", "3e", 0.5, 0, 0], ["O", "6i", 0.1582, 0.8418, 0.6572]], "relaxed_in": "r²SCAN", "starting_structure": "a guess, made by putting other elements into another crystal's structure, and relaxing or resizing it with learned potentials"}, "ground_state": {"method": "r²SCAN", "program": "our DFT code", "energy_above_hull_meV_per_atom": 0, "magnetic_order": "none"}, "run_times": {"this_property": ["Our DFT code, r²SCAN single point with Bader charges (15 atoms, 243 k-points): 19 s on 4 vCPUs (AMD EPYC)."]}}